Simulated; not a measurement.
{"series": "Local modes of Mg_Al–N_O in α-Al₂O₃, by charge", "what_changes": "the charge", "about": "These values are gathered from the members' own records, and the series may have further members that aren't given here. A pair of members is compared in the methods that have both. The methods disagree on it if two put it in opposite orders, each by more than any stated margin, and it's otherwise too close to tell if one is within that margin. Signs are counted likewise. A percentage is null where the mean size is within the margin. Agreement between methods doesn't show that they're right.", "quantities": [{"quantity": "the harmonic wavenumber of the highest local vibrational mode of the defect's light atoms and their neighbours, in cm⁻¹", "methods_and_checks": ["Plane-wave PAW DFT in VASP, by finite displacements, in cells of 64 to 224 sites. Each method relaxes the defect itself, on one fixed lattice. A mode counts as local only outside the host's phonon bands, so a defect with none may still vibrate faster than one whose mode lies in a gap between them. Another method's value is for the mode that is highest in r²SCAN, though it may not be that method's own highest. It's r²SCAN's value times their ratio, which may be from a smaller cell or fewer k-points. A small v is a vacancy. For modes of heavier atoms, r²SCAN passed a check against 45 measured lines in semiconductors, with none in an oxide. It found no mode for one. Its harmonic values of the rest were 2.0% off on average and 9% at worst, and its changes between defects in one host were 8% off, with the right sign in 269 of the 270 that were over 3%. HSE06 was about 2% off, and PBEsol and RPBE 3 to 4% too low."], "members": [{"member": "+1", "note": "In r²SCAN it lies 1% above the host's phonon bands, but so near them that the longest longitudinal optical waves, which the cell lacks, may reach it. The light atom with the largest share is N (48%), which is nearest to O at 1.45 Å and Al at 1.92 Å.", "r²SCAN": 889.0, "HSE06": 985.0, "PBEsol": 894.0, "RPBE": 866.0}, {"member": "+2", "note": "In r²SCAN it lies 3% above the host's phonon bands, but so near them that the longest longitudinal optical waves, which the cell lacks, may reach it. The light atom with the largest share is N (58%), which is nearest to O at 1.49 Å and O at 1.50 Å.", "r²SCAN": 907.0, "HSE06": 977.0, "PBEsol": 903.0, "RPBE": 882.0}, {"member": "+3", "note": "In r²SCAN it lies 28% above the host's phonon bands. The light atom with the largest share is N (63%), which is nearest to O at 1.36 Å and O at 1.37 Å.", "r²SCAN": 1122.0, "HSE06": 1201.0, "PBEsol": 1104.0, "RPBE": 1082.0}], "agreement": {"margin": 10.0, "all methods": {"on_each_member's_sign": {"agree": 3, "disagree": 0}, "on_each_pair's_order": {"agree": 2, "disagree": 0, "too_close_to_tell": 1}}, "HSE06 against r²SCAN": {"on_each_member's_sign": {"agree": 3, "disagree": 0}, "on_each_pair's_order": {"agree": 2, "disagree": 0, "too_close_to_tell": 1}, "mean_difference": 81.7, "mean_absolute_difference_as_percent_of_the_mean_size": 8.4, "mean_absolute_difference_in_changes_between_members_as_percent_of_their_mean_size": 11.2}, "PBEsol against r²SCAN": {"on_each_member's_sign": {"agree": 3, "disagree": 0}, "on_each_pair's_order": {"agree": 2, "disagree": 0, "too_close_to_tell": 1}, "mean_difference": -5.67, "mean_absolute_difference_as_percent_of_the_mean_size": 0.9, "mean_absolute_difference_in_changes_between_members_as_percent_of_their_mean_size": 9.9}, "RPBE against r²SCAN": {"on_each_member's_sign": {"agree": 3, "disagree": 0}, "on_each_pair's_order": {"agree": 3, "disagree": 0}, "mean_difference": -29.3, "mean_absolute_difference_as_percent_of_the_mean_size": 3.0, "mean_absolute_difference_in_changes_between_members_as_percent_of_their_mean_size": 7.3}}}]}